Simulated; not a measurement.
{"series": "Thermal ALD from Cu(hfac)2 and Al(CH3)3", "what_changes": "the film or its face", "about": "These values are gathered from the members' own records, and the series may have further members that aren't given here. A pair of members is compared in the methods that have both. The methods disagree on it if two put it in opposite orders, each by more than any stated margin, and it's otherwise too close to tell if one is within that margin. Signs are counted likewise. A percentage is null where the mean size is within the margin. Agreement between methods doesn't show that they're right.", "quantities": [{"quantity": "the lowest temperature at which one dose of the precursor by itself leaves a C atom a nm² in broken ligands, in K", "methods_and_checks": ["Our own mean-field simulations of thermal ALD on one face of the film, every 25 °C from 50 to 650 °C, with rate constants from plane-wave DFT: rev-vdW-DF2's structures and vibrations, and each functional's single points. Doses are 10 Pa of the precursor for 2 s and 100 Pa of each co-reactant for 10 s. optB88-vdW is close kin to rev-vdW-DF2, and RPBE has no dispersion, which can give a molecule a false barrier to landing. The model has only the film's own surface and buries free carbon only where a quantity says so, so it can miss the decomposition that ends a real window. It assumes that by-products never return, so that an uphill cycle can run, that a dose of Si or B limits itself, and that just one layer of a compound film can react in a cycle, and mixes freely. It also assumes that H and a co-reactant's own species don't crowd the precursor's, though in DFT's layers they do. Many windows rest on that, so a note gives rev-vdW-DF2's value with shared crowding where it differs. Each cycle has its own list of steps, whose choice can change a carbon-bearing precursor's growth hundreds of times, and decide whether there is any. A full layer can jam, since a step's products need their whole size in it, which can give a false lack of growth. Growth can be very sensitive to those sizes: making one residue 7% smaller cut one cycle's a hundredfold, and giving fragments that differ only in H their own sizes, in place of one, moved some onsets by over 200 K, in several functionals alike. Growth counts as the film's where it's near its composition, the precursor doesn't go on depositing with its residues, and no one foreign solid stays favoured, with over one atom a nm² of its foreign elements on the face, through all the doses (in unlimited growth, the precursor's) of the last cycle, or of most of the last ones where they swing. One usually is after some dose, so a real film may be impure. Growth doesn't count as self-limited where a longer dose of the precursor, or of a co-reactant with Al or Zn, was found to raise the deposit steeply, to several layers. All four functionals put every checked deposition from a halide, a carbonyl or RuO4 too far uphill, by about half of its enthalpy's mean size, so a lack of growth, or etching, may be false even where they agree. This model missed our pass mark against published processes (70% of each outcome right, and temperatures within 50 K, better than guessing their median and 75% in order). So did an earlier version, whose cases guided its changes. It ran at its own doses, on flat faces, and is fitted to no case, but wasn't built blind to any. Growth counted, self-limited or not, at any temperature that the paper tried, unless one foreign solid stayed favoured. The figures are rev-vdW-DF2's. Its new cases are too few for a pass. Of 6 processes that grew the metal, it grew it in 3, but all of those are just old cases with one more dose. In 6 that grew an oxide or a nitride, it grew no metal, but nothing else either. For 7 precursors, its temperatures of decomposition were a mean 219 K from the published ones (42% of the absolute temperature; +162 K with its sign), or 120 K (23%; +40 K) if their carbon can become graphite, against 85 K for guessing their median. Many of the published ones are only upper bounds, and one is disputed. On the old cases, which are no test of the changes, it grew the metal in 19 of the 24 that did (RPBE in 4, and rev-vdW-DF2 in 2 if every adsorbate crowds every other), and wrongly in 3 of the 11 that didn't. It was off by 78 K (16%; +58 K) in 18 lowest reported temperatures of growth, against 47 K for guessing, and by 267 K (50%; +255 K) in 8 of decomposition, or 126 K (24%; +37 K) with graphite, against 86 K. Temperatures outside 50 to 650 °C count as those ends, and without graphite 9 of the 15 precursors didn't decompose below 650 °C. Most of the processes that grew the metal burn the ligands of Ru, Rh or Ir, and none confirms the model's growth from a chloride, or of a silicide or an aluminide. The model also missed our pass mark on published processes for Co, Cu, Ni, Pt, W and four nitrides, with no silicide or aluminide among them. They were listed beforehand, but the model was then changed after runs on closely related cycles, and a few weren't calculated. In rev-vdW-DF2 it grew the metal in 13 of 15 that did (7 if every adsorbate crowds every other, and 4 in RPBE), though two of those were only a Cu precursor's own decomposition. The count stayed at 13 until more of nitrogen's steps were added, which made it 14, but that came after these results had been seen, so the gain is no test. It grew the metal in just 2 of 12 more that had been set aside as poorer tests. It grew a conducting nitride in 2 of 10 that did, and only from 450 °C. Of 28 that gave an oxide, another nitride or nothing, it wrongly grew the conductor in 11 (4 with that crowding), and nothing in 14. With O₂ or O₃ as the only co-reactant, all 12 processes of Co, Cu, Ni and W really gave oxides, but it gave the metal in 7. It was off by a mean 122 K (23% of the absolute temperature; +89 K with its sign) in 11 lowest reported temperatures of growth, most of all on the nitrides, against 79 K for guessing their median. In 11 temperatures of decomposition, many only bounds and none on Cu or Ni, it was off by 264 K (51%; +264 K), or 135 K (26%; +84 K) with graphite, against 66 K. Those figures count as 650 °C the 2 that didn't grow below that, and the 7 that didn't decompose (1 with graphite)."], "members": [{"member": "Cu(111)", "note": "None up to 923 K in RPBE. As the precursor lands, a ligand already lets go of much of its hold on the metal, so its binding includes that, and its first barriers aren't those of the whole molecule. Whether a search finds such a form is partly chance, and can make similar precursors' binding differ by over 2 eV. The precursor's carbon has no sink in the model's main runs, so any that stays shuts the face, and limits the growth by assumption. A lack of deposition by the precursor alone, or a window's upper end, is therefore no sign that it's stable. In the other limit, if its carbon can also become graphite with no barrier, which may be too easy, the precursor alone still stops up to 650 °C in rev-vdW-DF2. Other residues, or fragments that don't reach bare C, can still shut the face, so that is no sign of stability either.", "rev-vdW-DF2": 373.0, "r²SCAN+rVV10": 373.0, "optB88-vdW": 398.0}, {"member": "η₂-CuAl(001)", "note": "Perhaps lower in rev-vdW-DF2, r²SCAN+rVV10, optB88-vdW and RPBE. As the precursor lands, a ligand already lets go of much of its hold on the metal, so its binding includes that, and its first barriers aren't those of the whole molecule. Whether a search finds such a form is partly chance, and can make similar precursors' binding differ by over 2 eV. The precursor's carbon has no sink in the model's main runs, so any that stays shuts the face, and limits the growth by assumption. A lack of deposition by the precursor alone, or a window's upper end, is therefore no sign that it's stable. In the other limit, if its carbon can also become graphite with no barrier, which may be too easy, the precursor alone still stops up to 650 °C in rev-vdW-DF2. Other residues, or fragments that don't reach bare C, can still shut the face, so that is no sign of stability either. Near or below the simulated amounts of F*, DFT's layers rebuild the face or react, so their saturation is unsure, and a real face may go on reacting.", "rev-vdW-DF2": 323.0, "r²SCAN+rVV10": 323.0, "optB88-vdW": 323.0, "RPBE": 323.0}, {"member": "θ-CuAl₂(001)", "note": "Perhaps lower in rev-vdW-DF2, r²SCAN+rVV10, optB88-vdW and RPBE. As the precursor lands, a ligand already lets go of much of its hold on the metal, so its binding includes that, and its first barriers aren't those of the whole molecule. Whether a search finds such a form is partly chance, and can make similar precursors' binding differ by over 2 eV. The precursor's carbon has no sink in the model's main runs, so any that stays shuts the face, and limits the growth by assumption. A lack of deposition by the precursor alone, or a window's upper end, is therefore no sign that it's stable. In the other limit, if its carbon can also become graphite with no barrier, which may be too easy, the precursor alone still stops up to 650 °C in rev-vdW-DF2. Other residues, or fragments that don't reach bare C, can still shut the face, so that is no sign of stability either. Near or below the simulated amounts of F*, DFT's layers rebuild the face or react, so their saturation is unsure, and a real face may go on reacting.", "rev-vdW-DF2": 323.0, "r²SCAN+rVV10": 323.0, "optB88-vdW": 323.0, "RPBE": 323.0}, {"member": "θ-CuAl₂(101)", "note": "Perhaps lower in rev-vdW-DF2, r²SCAN+rVV10, optB88-vdW and RPBE. As the precursor lands, a ligand already lets go of much of its hold on the metal, so its binding includes that, and its first barriers aren't those of the whole molecule. Whether a search finds such a form is partly chance, and can make similar precursors' binding differ by over 2 eV. The precursor's carbon has no sink in the model's main runs, so any that stays shuts the face, and limits the growth by assumption. A lack of deposition by the precursor alone, or a window's upper end, is therefore no sign that it's stable. In the other limit, if its carbon can also become graphite with no barrier, which may be too easy, the precursor alone still stops up to 650 °C in rev-vdW-DF2. Other residues, or fragments that don't reach bare C, can still shut the face, so that is no sign of stability either. Near or below the simulated amounts of F*, DFT's layers rebuild the face or react, so their saturation is unsure, and a real face may go on reacting.", "rev-vdW-DF2": 323.0, "r²SCAN+rVV10": 323.0, "optB88-vdW": 323.0, "RPBE": 323.0}], "agreement": {"margin": 25.0, "all methods but RPBE": {"on_each_member's_sign": {"agree": 4, "disagree": 0}, "on_each_pair's_order": {"agree": 3, "disagree": 0, "too_close_to_tell": 3}}, "all methods": {"on_each_member's_sign": {"agree": 4, "disagree": 0}, "on_each_pair's_order": {"agree": 3, "disagree": 0, "too_close_to_tell": 3}}, "r²SCAN+rVV10 against rev-vdW-DF2": {"on_each_member's_sign": {"agree": 4, "disagree": 0}, "on_each_pair's_order": {"agree": 3, "disagree": 0, "too_close_to_tell": 3}, "mean_difference": 0.0, "mean_absolute_difference_as_percent_of_the_mean_size": 0.0, "mean_absolute_difference_in_changes_between_members_as_percent_of_their_mean_size": null}, "optB88-vdW against rev-vdW-DF2": {"on_each_member's_sign": {"agree": 4, "disagree": 0}, "on_each_pair's_order": {"agree": 3, "disagree": 0, "too_close_to_tell": 3}, "mean_difference": 6.25, "mean_absolute_difference_as_percent_of_the_mean_size": 1.9, "mean_absolute_difference_in_changes_between_members_as_percent_of_their_mean_size": null}, "RPBE against rev-vdW-DF2": {"on_each_member's_sign": {"agree": 3, "disagree": 0}, "on_each_pair's_order": {"agree": 0, "disagree": 0, "too_close_to_tell": 3}, "mean_difference": 0.0, "mean_absolute_difference_as_percent_of_the_mean_size": 0.0, "mean_absolute_difference_in_changes_between_members_as_percent_of_their_mean_size": null}}}, {"quantity": "the width of the film's window of self-limited growth up to 400 °C, in K (25 for each temperature in it)", "methods_and_checks": ["Our own mean-field simulations of thermal ALD on one face of the film, every 25 °C from 50 to 650 °C, with rate constants from plane-wave DFT: rev-vdW-DF2's structures and vibrations, and each functional's single points. Doses are 10 Pa of the precursor for 2 s and 100 Pa of each co-reactant for 10 s. optB88-vdW is close kin to rev-vdW-DF2, and RPBE has no dispersion, which can give a molecule a false barrier to landing. The model has only the film's own surface and buries free carbon only where a quantity says so, so it can miss the decomposition that ends a real window. It assumes that by-products never return, so that an uphill cycle can run, that a dose of Si or B limits itself, and that just one layer of a compound film can react in a cycle, and mixes freely. It also assumes that H and a co-reactant's own species don't crowd the precursor's, though in DFT's layers they do. Many windows rest on that, so a note gives rev-vdW-DF2's value with shared crowding where it differs. Each cycle has its own list of steps, whose choice can change a carbon-bearing precursor's growth hundreds of times, and decide whether there is any. A full layer can jam, since a step's products need their whole size in it, which can give a false lack of growth. Growth can be very sensitive to those sizes: making one residue 7% smaller cut one cycle's a hundredfold, and giving fragments that differ only in H their own sizes, in place of one, moved some onsets by over 200 K, in several functionals alike. Growth counts as the film's where it's near its composition, the precursor doesn't go on depositing with its residues, and no one foreign solid stays favoured, with over one atom a nm² of its foreign elements on the face, through all the doses (in unlimited growth, the precursor's) of the last cycle, or of most of the last ones where they swing. One usually is after some dose, so a real film may be impure. Growth doesn't count as self-limited where a longer dose of the precursor, or of a co-reactant with Al or Zn, was found to raise the deposit steeply, to several layers. All four functionals put every checked deposition from a halide, a carbonyl or RuO4 too far uphill, by about half of its enthalpy's mean size, so a lack of growth, or etching, may be false even where they agree. This model missed our pass mark against published processes (70% of each outcome right, and temperatures within 50 K, better than guessing their median and 75% in order). So did an earlier version, whose cases guided its changes. It ran at its own doses, on flat faces, and is fitted to no case, but wasn't built blind to any. Growth counted, self-limited or not, at any temperature that the paper tried, unless one foreign solid stayed favoured. The figures are rev-vdW-DF2's. Its new cases are too few for a pass. Of 6 processes that grew the metal, it grew it in 3, but all of those are just old cases with one more dose. In 6 that grew an oxide or a nitride, it grew no metal, but nothing else either. For 7 precursors, its temperatures of decomposition were a mean 219 K from the published ones (42% of the absolute temperature; +162 K with its sign), or 120 K (23%; +40 K) if their carbon can become graphite, against 85 K for guessing their median. Many of the published ones are only upper bounds, and one is disputed. On the old cases, which are no test of the changes, it grew the metal in 19 of the 24 that did (RPBE in 4, and rev-vdW-DF2 in 2 if every adsorbate crowds every other), and wrongly in 3 of the 11 that didn't. It was off by 78 K (16%; +58 K) in 18 lowest reported temperatures of growth, against 47 K for guessing, and by 267 K (50%; +255 K) in 8 of decomposition, or 126 K (24%; +37 K) with graphite, against 86 K. Temperatures outside 50 to 650 °C count as those ends, and without graphite 9 of the 15 precursors didn't decompose below 650 °C. Most of the processes that grew the metal burn the ligands of Ru, Rh or Ir, and none confirms the model's growth from a chloride, or of a silicide or an aluminide. The model also missed our pass mark on published processes for Co, Cu, Ni, Pt, W and four nitrides, with no silicide or aluminide among them. They were listed beforehand, but the model was then changed after runs on closely related cycles, and a few weren't calculated. In rev-vdW-DF2 it grew the metal in 13 of 15 that did (7 if every adsorbate crowds every other, and 4 in RPBE), though two of those were only a Cu precursor's own decomposition. The count stayed at 13 until more of nitrogen's steps were added, which made it 14, but that came after these results had been seen, so the gain is no test. It grew the metal in just 2 of 12 more that had been set aside as poorer tests. It grew a conducting nitride in 2 of 10 that did, and only from 450 °C. Of 28 that gave an oxide, another nitride or nothing, it wrongly grew the conductor in 11 (4 with that crowding), and nothing in 14. With O₂ or O₃ as the only co-reactant, all 12 processes of Co, Cu, Ni and W really gave oxides, but it gave the metal in 7. It was off by a mean 122 K (23% of the absolute temperature; +89 K with its sign) in 11 lowest reported temperatures of growth, most of all on the nitrides, against 79 K for guessing their median. In 11 temperatures of decomposition, many only bounds and none on Cu or Ni, it was off by 264 K (51%; +264 K), or 135 K (26%; +84 K) with graphite, against 66 K. Those figures count as 650 °C the 2 that didn't grow below that, and the 7 that didn't decompose (1 with graphite)."], "members": [{"member": "Cu(111)", "note": "As the precursor lands, a ligand already lets go of much of its hold on the metal, so its binding includes that, and its first barriers aren't those of the whole molecule. Whether a search finds such a form is partly chance, and can make similar precursors' binding differ by over 2 eV. The precursor's carbon has no sink in the model's main runs, so any that stays shuts the face, and limits the growth by assumption. A lack of deposition by the precursor alone, or a window's upper end, is therefore no sign that it's stable. In the other limit, if its carbon can also become graphite with no barrier, which may be too easy, the precursor alone still stops up to 650 °C in rev-vdW-DF2. Other residues, or fragments that don't reach bare C, can still shut the face, so that is no sign of stability either. ", "rev-vdW-DF2": 0.0, "r²SCAN+rVV10": 0.0, "optB88-vdW": 50.0, "RPBE": 0.0}, {"member": "η₂-CuAl(001)", "note": "As the precursor lands, a ligand already lets go of much of its hold on the metal, so its binding includes that, and its first barriers aren't those of the whole molecule. Whether a search finds such a form is partly chance, and can make similar precursors' binding differ by over 2 eV. The precursor's carbon has no sink in the model's main runs, so any that stays shuts the face, and limits the growth by assumption. A lack of deposition by the precursor alone, or a window's upper end, is therefore no sign that it's stable. In the other limit, if its carbon can also become graphite with no barrier, which may be too easy, the precursor alone still stops up to 650 °C in rev-vdW-DF2. Other residues, or fragments that don't reach bare C, can still shut the face, so that is no sign of stability either. Near or below the simulated amounts of F*, DFT's layers rebuild the face or react, so their saturation is unsure, and a real face may go on reacting.", "rev-vdW-DF2": 0.0, "r²SCAN+rVV10": 0.0, "optB88-vdW": 0.0, "RPBE": 0.0}, {"member": "θ-CuAl₂(001)", "note": "As the precursor lands, a ligand already lets go of much of its hold on the metal, so its binding includes that, and its first barriers aren't those of the whole molecule. Whether a search finds such a form is partly chance, and can make similar precursors' binding differ by over 2 eV. The precursor's carbon has no sink in the model's main runs, so any that stays shuts the face, and limits the growth by assumption. A lack of deposition by the precursor alone, or a window's upper end, is therefore no sign that it's stable. In the other limit, if its carbon can also become graphite with no barrier, which may be too easy, the precursor alone still stops up to 650 °C in rev-vdW-DF2. Other residues, or fragments that don't reach bare C, can still shut the face, so that is no sign of stability either. Near or below the simulated amounts of F*, DFT's layers rebuild the face or react, so their saturation is unsure, and a real face may go on reacting.", "rev-vdW-DF2": 0.0, "r²SCAN+rVV10": 0.0, "optB88-vdW": 0.0, "RPBE": 0.0}, {"member": "θ-CuAl₂(101)", "note": "As the precursor lands, a ligand already lets go of much of its hold on the metal, so its binding includes that, and its first barriers aren't those of the whole molecule. Whether a search finds such a form is partly chance, and can make similar precursors' binding differ by over 2 eV. The precursor's carbon has no sink in the model's main runs, so any that stays shuts the face, and limits the growth by assumption. A lack of deposition by the precursor alone, or a window's upper end, is therefore no sign that it's stable. In the other limit, if its carbon can also become graphite with no barrier, which may be too easy, the precursor alone still stops up to 650 °C in rev-vdW-DF2. Other residues, or fragments that don't reach bare C, can still shut the face, so that is no sign of stability either. Near or below the simulated amounts of F*, DFT's layers rebuild the face or react, so their saturation is unsure, and a real face may go on reacting.", "rev-vdW-DF2": 0.0, "r²SCAN+rVV10": 0.0, "optB88-vdW": 0.0, "RPBE": 0.0}], "agreement": {"margin": 25.0, "all methods but RPBE": {"on_each_member's_sign": {"agree": 0, "disagree": 0, "too_close_to_tell": 4}, "on_each_pair's_order": {"agree": 0, "disagree": 0, "too_close_to_tell": 6}}, "all methods": {"on_each_member's_sign": {"agree": 0, "disagree": 0, "too_close_to_tell": 4}, "on_each_pair's_order": {"agree": 0, "disagree": 0, "too_close_to_tell": 6}}, "r²SCAN+rVV10 against rev-vdW-DF2": {"on_each_member's_sign": {"agree": 0, "disagree": 0, "too_close_to_tell": 4}, "on_each_pair's_order": {"agree": 0, "disagree": 0, "too_close_to_tell": 6}, "mean_difference": 0.0, "mean_absolute_difference_as_percent_of_the_mean_size": null, "mean_absolute_difference_in_changes_between_members_as_percent_of_their_mean_size": null}, "optB88-vdW against rev-vdW-DF2": {"on_each_member's_sign": {"agree": 0, "disagree": 0, "too_close_to_tell": 4}, "on_each_pair's_order": {"agree": 0, "disagree": 0, "too_close_to_tell": 6}, "mean_difference": 12.5, "mean_absolute_difference_as_percent_of_the_mean_size": null, "mean_absolute_difference_in_changes_between_members_as_percent_of_their_mean_size": null}, "RPBE against rev-vdW-DF2": {"on_each_member's_sign": {"agree": 0, "disagree": 0, "too_close_to_tell": 4}, "on_each_pair's_order": {"agree": 0, "disagree": 0, "too_close_to_tell": 6}, "mean_difference": 0.0, "mean_absolute_difference_as_percent_of_the_mean_size": null, "mean_absolute_difference_in_changes_between_members_as_percent_of_their_mean_size": null}}}]}